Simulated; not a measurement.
{"material": "P6₃/mmc Ti₂GaN(10-10) on P6₃/mmc InGaO₃(0001)", "family": "metals on semiconductors and insulators", "design": {"substrate": "InGaO3", "film": "Ti2GaN", "fit": 1}, "method": "One abrupt interface between two stoichiometric slabs in vacuum, at 0 K, with the film strained to the substrate. Indices are on the axes of each space group's standard setting. Each crystal was relaxed beforehand in r²SCAN+rVV10 in VASP. The learned potential PET-MAD ranked its faces and endings, and with D3 chose the arrangement, and but for magnetic metals and some other magnets set the film's thinning and inner displacements and each slab's far face, which DFT holds as they are. r²SCAN+rVV10 in our DFT code (PAW, 480 eV, dipole correction) relaxed up to 6 Å on each side of the interface, and the same atoms of each slab alone, for up to three pairs of endings. The values are those of the pair with the highest work of separation less the cost of its two cuts, which is the potential's less what the bare slabs gain in DFT. Band edges are those of the unstrained bulk crystals in HSE06, plus any spin–orbit shift from r²SCAN in VASP, lined up by the atoms' potentials in each slab's middle, and followed to the interface along any field there.", "check_against_measurements": {"summary": "The barriers were compared with published measurements on 249 pairs, whatever face was measured and with a pair's two barriers related by its measured gap, and were 0.45 eV off for electrons and 0.53 for holes (root mean square), with the largest misses on wide gaps. Their differences between two substrates under one metal beat predicting none, though for electrons only narrowly without the gaps of over 5 eV, but those between two metals on one substrate didn't: they were 0.44 eV off against 0.38, though 70% of those measured at 0.2 eV or more had the right sign. The works were compared with those of 62 pairs, mostly from liquid drops on ceramics or glass and then raised by 28% (the median by which the solid metals' calculated surface energies exceed their liquids' measured surface tensions), and were 0.76 J/m² too high on average, most of all on nitrides, SiC and diamond, and their differences were worse than predicting none (1.04 against 0.54 J/m²). The dipole is unchecked. Where two metals' barriers were calculated to differ by 0.65 eV or more, the measured difference was typically a third of that, so a ranking of metals is the calculation's, and may not hold in real contacts. The 25 electron barriers that were calculated at 0.6 eV or less, with 1.5 eV or more for holes, were 0.5 eV too low on average. About a fifth of the library was added after this comparison: most of its magnets, ordered alloys and semimetals, every crystal of over 24 atoms, and those with Pr, Nd or a noble gas. Eleven electron barriers with those metals, seven of them Cr's, were then 0.77 eV off, or 0.43 without Cr on BN, which was 2.2 eV too low. Three more were stopped unfinished.", "properties": {"electron barrier": {"bar": "missed, with an error in a change of substrate of 0.63 eV, against a bar of 0.40 and 1.31 for predicting no change", "least_change_taken_as_resolved": "0.65 eV"}, "hole barrier": {"bar": "missed, with an error in a change of substrate of 0.80 eV, against a bar of 0.40 and 1.71 for predicting no change", "least_change_taken_as_resolved": "0.8 eV"}}, "failed": {"a barrier's change between two metals on one substrate": "an error of 0.44 eV, against a bar of 0.40 and 0.38 for predicting no change", "work of separation": "an error in a change of 1.04 J/m², against a bar of 0.45 and 0.54 for predicting no change"}}, "known_limit": "Against measurements of liquid metals on crystals with a gap, this method's works of separation did worse than predicting no change. They are those of ideal, clean faces, and can be many times the measured ones, above all on diamond, SiC and nitrides.", "warnings": ["Nothing tests how far the two crystals would react in time, or whether this interface could be grown. Other faces, endings or oxygen contents can give very different values."], "caution": "Some of these results are doubtful; see the notes after them.", "substrate": {"formula": "InGaO3", "space_group": "P6_3/mmc", "lattice_lengths_A": [3.322, 3.322, 12.027], "face": "(0001)", "cells_in_the_ending": 2, "outer_planes_before_relaxing": "GaO, O₂ at 2.0 Å", "on_the_relaxed_bare_face": "each element's outermost atom lies at a depth of 0.0 Å for O, 0.7 Å for Ga and 3.5 Å for In", "hse06_gap_eV": 3.3, "r2scan_rvv10_gap_without_spin_orbit_coupling_eV": 2.19, "spin_orbit_coupling_included": true, "bare_ionisation_energy_eV": 8.01, "bare_electron_affinity_eV": 4.71}, "film": {"formula": "Ti2GaN", "space_group": "P6_3/mmc", "lattice_lengths_A": [2.993, 2.993, 13.243], "face": "(10-10)", "cells_in_the_ending": 1, "outer_planes_before_relaxing": "Ga, Ti₂ at 0.9 Å, N₂ at 1.7 Å, Ti₂Ga at 2.6 Å", "on_the_relaxed_bare_face": "each element's outermost atom lies at a depth of 0.0 Å for Ga, 0.9 Å for Ti and 1.5 Å for N", "note": "The lattice lengths are the unstrained crystal's, and the bare levels the strained film's.", "bare_work_function_eV": 4.02}, "fit": "2 cells of Ti₂GaN(10-10) on 8 of InGaO₃(0001), with [1-210] along [01-10], in 76.4 Å² and 200 atoms; the film is strained by +0.3% and −3.9% in the plane and +0.7% along its normal", "values": {"electron_barrier_eV": -0.5, "hole_barrier_eV": 3.8, "work_of_separation_J_per_m2": 1.6, "shortest_distance_across_A": 1.86, "interface_dipole_eV": -0.19}, "standard_errors": {"electron_barrier_eV": 0.5, "hole_barrier_eV": 0.5, "interface_dipole_eV": 0.5}, "definitions": {"electron_barrier_eV": "The substrate's conduction edge less the Fermi level.", "hole_barrier_eV": "The Fermi level less the substrate's valence edge.", "work_of_separation_J_per_m2": "The energy to part the interface into two relaxed slabs, with the film still strained.", "shortest_distance_across_A": "The shortest distance between an atom of the substrate and one of the film.", "interface_dipole_eV": "How far joining raises the film's levels against the substrate's, from where a common vacuum level puts them.", "standard_errors": "Rough allowances for tied endings, a field in a slab, charge in r²SCAN's bands or a semimetal's gap on the k-mesh. They aren't statistical, and leave out the method's own error."}, "search": ["the learned potential PET-MAD, with D3's dispersion, relaxed 32 placings, and has a work of separation of 1.87 J/m² for this one", "InGaO₃(0001) is made neutral by a partly filled outer plane, and ends, before relaxing and in 2 cells of its face, in GaO, O₂ at 2.0 Å", "Ti₂GaN ends, before relaxing and in one cell of its face, in Ga, Ti₂ at 0.9 Å, N₂ at 1.7 Å, Ti₂Ga at 2.6 Å"], "other_endings": [], "bonding": "shortest distance across 1.86 Å (Ga–O, the film's atom first); contacts within 1.17 times their covalent radii and 0.7 Å of both atoms' shortest: Ga–O 1.3 per nm² at 1.86 Å, Ti–O 6.5 per nm² at 1.97–2.06 Å, Ga–Ga 1.3 per nm² at 2.81 Å", "structure": {"cell_A": [[-4.982, -2.877, 0.0], [6.643, -11.506, 0.0], [0.0, 0.0, 48.0]], "symbols": "Ga O O O In In O O Ga O Ga O O O In In O O Ga O Ga O O O In In O O O Ga Ga O O O In In O O Ga O Ga O O O In In O O Ga O Ga O O O In In O O O Ga Ga O O O In In O O Ga O Ga O O O In In O O Ga O Ga O O O In In O O O Ga Ga O O O In In O O Ga O Ga O O O In In O O Ga O Ga O O O In In O O O Ga Ga Ti Ti N N Ti Ti Ga Ti Ti Ga N N Ti Ti Ga Ti Ti Ga N N Ti Ti Ga Ti Ti Ga N N Ti Ti Ga Ti Ti Ga N N Ti Ti Ga Ga Ti Ti N N Ti Ti Ga Ti Ti Ga N N Ti Ti Ga Ti Ti Ga N N Ti Ti Ga Ti Ti Ga N N Ti Ti Ga Ti Ti Ga N N Ti Ti Ga", "substrate_atoms": 120, "positions_from_the_learned_potential_A": [[2.03, -10.34, 8.06], [1.26, -8.86, 7.36], [3.28, -7.69, 9.92], [1.7, -10.52, 9.84], [4.94, -8.65, 10.88], [1.69, -8.61, 11.03], [1.65, -6.72, 12.04], [0.01, -9.58, 11.96], [1.66, -6.71, 13.96], [4.98, -8.63, 13.96], [-0.0, -9.59, 13.96], [1.66, -8.63, 13.96], [1.66, -6.71, 15.91], [-0.0, -9.59, 15.91], [4.98, -8.63, 16.96], [1.66, -8.63, 16.96], [3.32, -7.67, 18.01], [1.66, -10.55, 18.01], [3.32, -7.67, 19.97], [4.98, -8.63, 19.97], [1.66, -10.55, 19.97], [1.66, -8.63, 19.97], [3.28, -7.65, 22.02], [1.72, -10.49, 22.02], [4.99, -8.64, 22.79], [1.63, -8.58, 23.03], [1.48, -6.74, 24.15], [-0.0, -9.66, 24.11], [0.16, -11.37, 26.68], [-0.27, -9.83, 25.94], [0.37, -7.46, 8.06], [-0.4, -5.99, 7.36], [1.62, -4.82, 9.92], [0.04, -7.65, 9.84], [3.28, -5.78, 10.88], [0.03, -5.73, 11.03], [-0.01, -3.84, 12.04], [-1.65, -6.7, 11.96], [-0.0, -3.84, 13.96], [3.32, -5.75, 13.96], [-1.66, -6.71, 13.96], [-0.0, -5.75, 13.96], [-0.0, -3.84, 15.91], [-1.66, -6.71, 15.91], [3.32, -5.75, 16.96], [-0.0, -5.75, 16.96], [1.66, -4.79, 18.01], [-0.0, -7.67, 18.01], [1.66, -4.79, 19.97], [3.32, -5.75, 19.97], [-0.0, -7.67, 19.97], [-0.0, -5.75, 19.97], [1.77, -4.77, 21.96], [-0.01, -7.72, 21.94], [-1.68, -8.58, 23.08], [0.01, -5.69, 22.69], [-0.02, -3.88, 23.91], [-1.44, -6.65, 24.08], [-0.93, -8.24, 26.36], [-0.02, -6.43, 25.47], [-1.29, -4.58, 8.06], [-2.06, -3.11, 7.36], [-0.04, -1.94, 9.92], [-1.62, -4.77, 9.84], [1.62, -2.9, 10.88], [-1.63, -2.86, 11.03], [4.97, -12.47, 12.04], [-3.31, -3.83, 11.96], [-1.66, -0.96, 13.96], [1.66, -2.88, 13.96], [-3.32, -3.84, 13.96], [-1.66, -2.88, 13.96], [-1.66, -0.96, 15.91], [-3.32, -3.84, 15.91], [1.66, -2.88, 16.96], [-1.66, -2.88, 16.96], [-0.0, -1.92, 18.01], [-1.66, -4.79, 18.01], [-0.0, -1.92, 19.97], [1.66, -2.88, 19.97], [-1.66, -4.79, 19.97], [-1.66, -2.88, 19.97], [0.07, -1.88, 21.95], [-1.78, -4.85, 21.91], [-3.31, -5.75, 23.21], [-1.61, -2.91, 22.77], [-1.84, -1.17, 24.06], [-3.29, -3.64, 24.12], [1.47, -3.89, 26.57], [-2.84, -2.22, 25.39], [-2.95, -1.71, 8.06], [2.93, -11.74, 7.36], [4.94, -10.57, 9.92], [3.36, -13.4, 9.84], [6.6, -11.53, 10.88], [3.35, -11.49, 11.03], [3.31, -9.59, 12.04], [1.67, -12.46, 11.96], [3.32, -9.59, 13.96], [0.0, 0.0, 13.96], [1.66, -12.46, 13.96], [3.32, -11.51, 13.96], [3.32, -9.59, 15.91], [1.66, -12.46, 15.91], [0.0, 0.0, 16.96], [3.32, -11.51, 16.96], [4.98, -10.55, 18.01], [3.32, -13.42, 18.01], [4.98, -10.55, 19.97], [0.0, 0.0, 19.97], [3.32, -13.42, 19.97], [3.32, -11.51, 19.97], [4.98, -10.6, 21.93], [3.28, -13.4, 21.91], [-0.0, -0.03, 22.95], [3.32, -11.53, 23.01], [3.69, -9.72, 24.25], [1.54, -12.52, 24.1], [5.78, -11.39, 26.29], [5.17, -9.89, 25.47], [3.93, -8.22, 40.64], [1.25, -12.22, 39.77], [-0.88, -8.53, 39.77], [2.25, -5.32, 39.12], [5.6, -11.12, 39.12], [-4.24, -2.71, 38.19], [-2.03, -6.53, 38.19], [0.18, -10.38, 38.14], [2.51, -11.53, 37.3], [0.35, -7.79, 37.29], [-1.89, -3.9, 37.5], [-1.49, -7.47, 36.45], [1.86, -13.28, 36.45], [-0.47, -0.61, 35.57], [1.67, -4.32, 35.57], [3.92, -8.22, 35.61], [1.26, -12.23, 34.73], [-0.9, -8.52, 34.73], [-3.14, -4.62, 34.72], [2.26, -5.34, 33.86], [5.58, -11.09, 33.86], [-4.22, -2.75, 32.97], [-2.06, -6.49, 32.98], [0.18, -10.38, 32.97], [2.51, -11.52, 32.15], [0.36, -7.79, 32.17], [-1.89, -3.9, 32.11], [-1.46, -7.51, 31.27], [1.84, -13.22, 31.24], [-0.48, -0.58, 30.4], [1.69, -4.34, 30.39], [3.92, -8.24, 30.31], [1.27, -12.25, 29.48], [-0.88, -8.5, 29.61], [-3.2, -4.65, 29.65], [-0.17, -6.86, 28.7], [3.06, -12.47, 28.57], [-4.34, -2.61, 27.67], [-1.82, -6.96, 27.52], [-1.89, -3.99, 27.44], [1.44, -9.66, 40.64], [3.74, -10.79, 39.77], [1.61, -7.1, 39.77], [-0.24, -6.76, 39.12], [3.11, -12.56, 39.12], [-1.75, -1.27, 38.19], [0.46, -5.1, 38.19], [2.67, -8.94, 38.14], [5.0, -10.09, 37.3], [2.84, -6.35, 37.29], [0.6, -2.46, 37.5], [1.0, -6.03, 36.45], [4.35, -11.84, 36.45], [-2.96, -2.05, 35.57], [-0.82, -5.76, 35.57], [1.43, -9.66, 35.61], [3.75, -10.8, 34.73], [1.59, -7.08, 34.73], [-0.65, -3.18, 34.72], [-0.23, -6.78, 33.86], [3.09, -12.53, 33.86], [-1.73, -1.32, 32.97], [0.43, -5.05, 32.98], [2.68, -8.94, 32.96], [5.0, -10.08, 32.15], [2.84, -6.36, 32.17], [0.6, -2.47, 32.15], [1.01, -6.07, 31.27], [4.32, -11.8, 31.26], [-2.97, -2.05, 30.34], [-0.82, -5.77, 30.36], [1.45, -9.66, 30.3], [3.76, -10.85, 29.55], [1.59, -7.06, 29.6], [-0.57, -3.15, 29.56], [2.32, -5.45, 28.67], [5.56, -11.06, 28.74], [-1.78, -1.11, 27.66], [0.53, -5.17, 27.78], [0.54, -2.34, 27.05]], "relaxed_positions_A": [[2.03, -10.34, 8.06], [1.26, -8.86, 7.36], [3.28, -7.69, 9.92], [1.7, -10.52, 9.84], [4.94, -8.65, 10.88], [1.69, -8.61, 11.03], [1.65, -6.72, 12.04], [0.01, -9.58, 11.96], [1.66, -6.71, 13.96], [4.98, -8.63, 13.96], [0.0, -9.59, 13.96], [1.66, -8.63, 13.96], [1.66, -6.71, 15.91], [0.0, -9.59, 15.91], [4.98, -8.63, 16.96], [1.66, -8.63, 16.96], [3.32, -7.67, 18.01], [1.66, -10.55, 18.01], [3.32, -7.67, 19.97], [4.98, -8.63, 19.97], [1.66, -10.55, 19.97], [1.66, -8.63, 19.97], [3.27, -7.64, 22.0], [1.7, -10.49, 22.0], [4.97, -8.64, 22.77], [1.64, -8.59, 23.07], [1.44, -6.75, 24.19], [-0.04, -9.66, 24.1], [0.05, -11.33, 26.65], [-0.34, -9.78, 25.92], [0.37, -7.46, 8.06], [-0.4, -5.99, 7.36], [1.62, -4.82, 9.92], [0.04, -7.65, 9.84], [3.28, -5.78, 10.88], [0.03, -5.73, 11.03], [-0.01, -3.84, 12.04], [-1.65, -6.7, 11.96], [0.0, -3.84, 13.96], [3.32, -5.75, 13.96], [-1.66, -6.71, 13.96], [0.0, -5.75, 13.96], [0.0, -3.84, 15.91], [-1.66, -6.71, 15.91], [3.32, -5.75, 16.96], [0.0, -5.75, 16.96], [1.66, -4.79, 18.01], [0.0, -7.67, 18.01], [1.66, -4.79, 19.97], [3.32, -5.75, 19.97], [0.0, -7.67, 19.97], [0.0, -5.75, 19.97], [1.75, -4.77, 21.94], [0.0, -7.72, 21.93], [-1.69, -8.58, 23.07], [0.01, -5.69, 22.73], [-0.03, -3.85, 23.91], [-1.46, -6.65, 24.08], [-0.87, -8.15, 26.38], [-0.08, -6.48, 25.5], [-1.29, -4.58, 8.06], [-2.06, -3.11, 7.36], [-0.04, -1.94, 9.92], [-1.62, -4.77, 9.84], [1.62, -2.9, 10.88], [-1.63, -2.86, 11.03], [4.97, -12.47, 12.04], [-3.31, -3.83, 11.96], [-1.66, -0.96, 13.96], [1.66, -2.88, 13.96], [-3.32, -3.84, 13.96], [-1.66, -2.88, 13.96], [-1.66, -0.96, 15.91], [-3.32, -3.84, 15.91], [1.66, -2.88, 16.96], [-1.66, -2.88, 16.96], [0.0, -1.92, 18.01], [-1.66, -4.79, 18.01], [0.0, -1.92, 19.97], [1.66, -2.88, 19.97], [-1.66, -4.79, 19.97], [-1.66, -2.88, 19.97], [0.07, -1.87, 21.94], [-1.78, -4.85, 21.9], [-3.31, -5.74, 23.22], [-1.61, -2.91, 22.77], [-1.83, -1.17, 24.07], [-3.28, -3.63, 24.13], [1.49, -3.9, 26.59], [-2.8, -2.24, 25.4], [-2.95, -1.71, 8.06], [2.93, -11.74, 7.36], [4.94, -10.57, 9.92], [3.36, -13.4, 9.84], [6.6, -11.53, 10.88], [3.35, -11.49, 11.03], [3.31, -9.59, 12.04], [1.67, -12.46, 11.96], [3.32, -9.59, 13.96], [0.0, 0.0, 13.96], [1.66, -12.46, 13.96], [3.32, -11.51, 13.96], [3.32, -9.59, 15.91], [1.66, -12.46, 15.91], [0.0, 0.0, 16.96], [3.32, -11.51, 16.96], [4.98, -10.55, 18.01], [3.32, -13.42, 18.01], [4.98, -10.55, 19.97], [0.0, 0.0, 19.97], [3.32, -13.42, 19.97], [3.32, -11.51, 19.97], [4.97, -10.6, 21.92], [3.27, -13.4, 21.91], [-0.02, -0.03, 22.98], [3.3, -11.53, 23.02], [3.64, -9.71, 24.24], [1.51, -12.52, 24.1], [5.71, -11.33, 26.34], [5.13, -9.85, 25.46], [3.97, -8.24, 40.7], [1.29, -12.24, 39.83], [-0.84, -8.55, 39.83], [2.28, -5.34, 39.18], [5.64, -11.14, 39.18], [-4.2, -2.73, 38.25], [-2.0, -6.55, 38.25], [0.22, -10.4, 38.2], [2.55, -11.55, 37.36], [0.39, -7.8, 37.35], [-1.85, -3.92, 37.56], [-1.46, -7.49, 36.51], [1.9, -13.29, 36.5], [-0.43, -0.63, 35.62], [1.71, -4.34, 35.62], [3.96, -8.24, 35.67], [1.3, -12.25, 34.79], [-0.86, -8.54, 34.79], [-3.1, -4.64, 34.78], [2.29, -5.36, 33.92], [5.62, -11.11, 33.92], [-4.18, -2.76, 33.02], [-2.02, -6.51, 33.03], [0.22, -10.39, 33.04], [2.54, -11.55, 32.19], [0.39, -7.8, 32.2], [-1.86, -3.92, 32.14], [-1.44, -7.51, 31.3], [1.88, -13.26, 31.28], [-0.45, -0.61, 30.42], [1.72, -4.35, 30.41], [3.96, -8.24, 30.46], [1.3, -12.25, 29.58], [-0.84, -8.51, 29.62], [-3.16, -4.67, 29.59], [-0.12, -6.86, 28.73], [3.06, -12.46, 28.61], [-4.35, -2.6, 27.68], [-1.84, -6.85, 27.65], [-1.86, -3.98, 27.4], [1.47, -9.67, 40.7], [3.78, -10.8, 39.83], [1.65, -7.11, 39.83], [-0.21, -6.78, 39.18], [3.15, -12.58, 39.18], [-1.71, -1.29, 38.25], [0.49, -5.11, 38.25], [2.71, -8.96, 38.2], [5.04, -10.11, 37.36], [2.88, -6.37, 37.35], [0.64, -2.48, 37.56], [1.03, -6.05, 36.51], [4.39, -11.86, 36.5], [-2.93, -2.06, 35.62], [-0.79, -5.78, 35.62], [1.47, -9.67, 35.67], [3.79, -10.81, 34.79], [1.63, -7.1, 34.79], [-0.61, -3.2, 34.78], [-0.2, -6.79, 33.92], [3.13, -12.55, 33.92], [-1.7, -1.33, 33.02], [0.47, -5.07, 33.03], [2.71, -8.96, 33.03], [5.04, -10.11, 32.2], [2.88, -6.36, 32.2], [0.63, -2.48, 32.2], [1.05, -6.07, 31.3], [4.37, -11.84, 31.29], [-2.94, -2.07, 30.36], [-0.78, -5.78, 30.42], [1.47, -9.66, 30.44], [3.79, -10.85, 29.62], [1.64, -7.07, 29.63], [-0.56, -3.17, 29.53], [2.36, -5.47, 28.7], [5.56, -11.03, 28.79], [-1.77, -1.1, 27.69], [0.57, -5.17, 27.81], [0.48, -2.36, 26.89]], "largest_force_eV_per_A": 0.067}, "notes_on_the_results": {"warnings": ["InGaO₃'s bare levels, and so the dipole, are those of its partly filled plane, and may be far from a real surface's. So may the line-up, where the crystals hardly bond.", "The Fermi level has reached r²SCAN's own conduction band, whose carriers hold it back, so the barriers are less sure. The edges are read just behind the relaxed atoms.", "A negative barrier's size isn't reliable, since the edges were corrected after the charge had settled, and the k-mesh misses the band's extremum. It means that there is little or no barrier, and that the other is about the gap.", "The joined cell has rearranged, moving an atom of Ga in InGaO₃ by 1.8 Å, and another search could end elsewhere.", "The crystals have begun to react or mix, and the values include that. These atoms have lost at least half of their shortest bonds to their own crystal, and are bonded to the other: 1 O of InGaO₃ (from Ga to Ga) and 1 O of InGaO₃ (from Ga to Ti)."]}, "run_times": ["structure search with the learned potential PET-MAD and D3 (200 atoms): 434 s on 16 vCPUs (Intel Xeon).", "r²SCAN+rVV10 potentials and edges of a bulk crystal in our DFT code (10 atoms): 6 s on 16 vCPUs (AMD EPYC).", "HSE06 band edges of a bulk crystal in our DFT code (10 atoms): 8 s on 16 vCPUs (AMD EPYC).", "r²SCAN+rVV10 relaxation of a slab in our DFT code, 3 runs (80 to 200 atoms): 115 to 911 s each on 16 vCPUs (AMD EPYC, Intel Xeon).", "r²SCAN+rVV10 single point of a slab in our DFT code (200 atoms): 377 s on 60 vCPUs (AMD EPYC).", "r²SCAN+rVV10 single point of a slab in our DFT code, 2 runs (80 to 120 atoms): 63 to 160 s each on 16 vCPUs (AMD EPYC)."]}